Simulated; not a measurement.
{"film": "amorphous Ga–Zn oxide (Ga:Zn = 5:1)", "defect": "one added F", "series": "Added F atoms in amorphous Ga–Zn oxide (Ga:Zn = 5:1), from site to site", "method": "Plane-wave PAW DFT in our DFT code, at the one k-point (¼, ¼, ¼) and at the film's own fixed lattice. r²SCAN found the structures, with the middle of a smooth cutoff at 330 eV in the searches and then at 540 eV. HSE06, DD-PBE0 and HISS are single points at those structures, at 510 eV. DD-PBE0 has 1/ε∞ = 0.309 of exact exchange, by the film's calculated ε∞, and HISS is a double range-separated hybrid. An even number of electrons was relaxed without spin, and then tested for a lower magnetic state in r²SCAN, but not in the hybrids. \"HSE06, relaxed\" is no single point, but has each structure converged again in HSE06. At each charge DFT relaxed starting structures about the site. Where a first round of those gave a form of the wanted sort, with an even number of electrons, a learned potential proposed more. The lowest form of that sort was taken, which needn't be the lowest in the cell. Where hops were searched, it then settled, step by step, into any lower minimum that it reaches with its charge kept, either over less than 0.2 eV or, if that minimum is no hop away, by a way no higher than its lowest hop. The film wasn't annealed about it. Only the ion F⁻ was searched, between the film's atoms or in the place of an O that it pushes out. The first starts lay within about 3.5 Å of the chosen O, and were followed wherever they relaxed to. A hop moves the defect by over 1.5 Å, or changes which anions are bonded to each other. It keeps its charge all the way, and in r²SCAN has a barrier back of at least 0.15 eV. Ways on which the charge leaves for a band weren't aimed at, and don't count. A move of under 2.5 Å counts only if the ion both loses a metal and gains one. Changing places with an O was hardly searched. A hop may only cross the void that it's in, and leaving that can take several times as much, so the lowest doesn't show how mobile it is. A hop's barrier is r²SCAN's highest saddle over the start, with no zero-point energy or correction for images. Where it has several, those within 0.1 eV of that one were tested too, and some lower ones, as where its prefactor is large. Its rate adds the waiting time over any of them that lengthens the wait by a quarter or more in some method. An untested one may still be the slowest. A rate is along that one way, and counts no time in any minimum but the start. A hop's end may fall further. A single hop may be undone, so these aren't the activation energies of diffusion. Climbing-image nudged elastic bands (NEBs) ran towards the likeliest neighbouring minima. A saddle was sought at each hump, and any that converged was relaxed down both sides, until saddles, or NEBs with no hump, joined the two ends, or a few rounds had run. The lowest hops found are given, with each sort of end in turn. Rates are from harmonic transition-state theory with quantum modes and no thermal expansion, times Skodje and Truhlar's tunnelling factor for a parabolic barrier. A prefactor is one saddle's rate divided by exp(−barrier/kT), so it includes the zero-point energy, which the barrier leaves out. Every method's rate has r²SCAN's prefactor, in which any other mode within 15 cm⁻¹ of zero counts as 15. The modes are the whole cell's, at the lower cutoff. Structures and charges are r²SCAN's. A way that was still unjoined after a few rounds of NEBs was dropped, unless those put it under every joined hop, in which case more were run. In, Ga and Zn count as bonded to O, F or N within 2.65, 2.35 and 2.5 Å, and to Cl within 0.35 more. Two anions are bonded within 2.1 Å, or 2.3 with Cl. A metal's count of O leaves out an added O₂. Its bond to O is broken or made if it passes that length by 0.15 Å on both sides.", "film's_making": "The film is modelled by 8 cubic, periodic and stoichiometric cells of 174 atoms, with no surface and no hydrogen of their own. A learned potential cooled each from a melt, at 10 K/ps from 1,900 to 700 K, at no pressure. r²SCAN relaxed the cells to zero pressure, though a cube keeps a shear stress of about 1 GPa, and aged them: it put a vacancy (neutral, and +2) or a proton at each O, or a hydride beside each metal atom, relaxed, undid that and relaxed again, and kept any form that was over 0.04 eV lower with no O–O or metal–metal bond. A wider search can still find lower ones. A sputtered or ALD film isn't made so, and its structure may differ.", "known_errors": "At 14 sites of seven such defects in two compositions, r²SCAN's search was repeated with about twice the starts and paths. Two, of F and Cl in an O's place, found lower starts and hadn't ended. Of the others' 14 lowest barriers, eight stayed within 0.05 eV, and six fell, by 3 to 23%, so a lower hop is often missed. Converged again in cells four times as large, in r²SCAN at the lower cutoff, 13 barriers moved by 0.06 eV (root mean square; 4% of their mean), and one of them by about 20%. Another, which moves 26 atoms, didn't converge there. At the same structures, 94 r²SCAN barriers, none of them O₂'s, differed in VASP by 0.05 eV (root mean square; 4% of their mean), and the oxide ion's by 9%. Against the RPA at the same structures, 131 barriers of F, Cl, N₂ and the oxide ion differed by 8% in r²SCAN, 4% in HSE06, 5% in DD-PBE0 and 14% in HISS (root mean squares, over their mean of 1.3 eV). These defects' prefactors weren't tested, and nor was the harmonic approximation.", "lab_check": "We know of no measured barrier or rate that is surely this defect's, so these values are unchecked.", "cell": {"atoms": "Ga60 Zn12 O102", "side_Å": 12.8, "film's_density_g/cm³": 5.2}, "site": "cell 8, site 161, an O that was chosen at random, apart from its cell's others", "charges": [{"charge": "−1", "start": {"it_is": "a fluoride ion", "its_anions": [{"atom": "F", "its_metals_(and_how_many_O_each_has)": "Ga at 1.93 Å (5 O), Ga at 2.18 Å (4 O)", "Bader_charge_e": -0.8}]}, "search": "21 relaxations at neighbouring places, 23 NEBs and 23 saddles, some of which may be the same", "hops": [{"hop": "F moves to another place", "its_move_Å": 2.05, "its_metals": {"kept": "none", "lost": "Ga2", "gained": "Ga"}, "saddles_on_the_way": 1, "film's_change": {"furthest_move": "F by 2.05 Å", "move_over_0.5_Å": "1 F", "bonds_made": "1 Ga–O"}, "saddle": {"its_unstable_mode_moves_most": "F", "its_anions": [{"atom": "F", "its_metals_(and_how_many_O_each_has)": "Ga at 1.98 Å (5 O)", "Bader_charge_e": -0.81}], "atoms_within_3.5_Å_of_the_moving_F_xyz": "F 0.00 0.00 0.00; Ga 0.99 -1.52 0.79; O 2.51 -0.08 0.13; Ga 1.90 1.34 -0.99; O 0.47 -2.45 -0.73; O 1.20 -0.60 2.41; O 1.42 2.32 0.59; O -2.81 0.60 -0.68; Zn 2.20 1.02 1.85; Ga 1.38 -1.80 -2.16; O 1.84 0.10 -2.55; O -1.40 2.32 1.78; O -0.32 -1.06 -3.06; Ga -0.19 3.20 0.70; Ga -2.88 1.82 0.72", "imaginary_wavenumber_cm⁻¹": 116}, "end": {"it_is": "a fluoride ion", "its_anions": [{"atom": "F", "its_metals_(and_how_many_O_each_has)": "Ga at 1.86 Å (4 O)", "Bader_charge_e": -0.8}]}, "end_over_the_start_eV": {"r²SCAN": 0.63, "HSE06": 0.62, "DD-PBE0": 0.63, "HISS": 0.64, "HSE06, relaxed": 0.63}, "barrier_eV": {"r²SCAN": 0.8, "HSE06": 0.81, "DD-PBE0": 0.83, "HISS": 0.85, "HSE06, relaxed": 0.82}, "barrier's_range_across_methods": {"eV": 0.05, "percent_of_their_mean": 6}, "zero-point_change_eV": -0.02, "rates": {"100 °C": {"prefactor_THz": 9.0, "log10_of_the_rate_per_second": {"r²SCAN": 2.1, "HSE06": 2.0, "DD-PBE0": 1.7, "HISS": 1.4, "HSE06, relaxed": 1.9}, "range_in_decades": 0.7}, "250 °C": {"prefactor_THz": 8.6, "log10_of_the_rate_per_second": {"r²SCAN": 5.2, "HSE06": 5.1, "DD-PBE0": 4.9, "HISS": 4.7, "HSE06, relaxed": 5.1}, "range_in_decades": 0.5}, "400 °C": {"prefactor_THz": 8.5, "log10_of_the_rate_per_second": {"r²SCAN": 6.9, "HSE06": 6.8, "DD-PBE0": 6.7, "HISS": 6.5, "HSE06, relaxed": 6.8}, "range_in_decades": 0.4}}}, {"hop": "F moves to another place", "its_move_Å": 3.57, "its_metals": {"kept": "none", "lost": "Ga2", "gained": "GaZn"}, "saddles_on_the_way": 2, "film's_change": {"furthest_move": "F by 3.57 Å", "move_over_0.5_Å": "1 F and 1 O"}, "saddle": {"its_unstable_mode_moves_most": "F", "its_anions": [{"atom": "F", "its_metals_(and_how_many_O_each_has)": "Ga at 2.04 Å (4 O), Zn at 2.07 Å (4 O)", "Bader_charge_e": -0.81}], "atoms_within_3.5_Å_of_the_moving_F_xyz": "F 0.00 0.00 0.00; Ga -0.19 1.92 -0.64; Zn 2.05 -0.11 0.32; O -1.72 1.60 0.48; O 1.61 1.53 -1.00; Ga -1.61 0.41 1.93; O 1.40 -1.97 0.97; O -1.61 -1.39 1.84; O 2.42 -0.98 -1.43; Ga -2.96 0.80 -0.69; Ga -0.11 -2.38 2.14; O -0.21 0.93 3.16; Ga 2.13 0.52 -2.52; Ga 1.06 -3.14 -0.41; O -1.21 2.28 -2.26; O -2.72 -0.46 -2.08", "imaginary_wavenumber_cm⁻¹": 102}, "end": {"it_is": "a fluoride ion", "its_anions": [{"atom": "F", "its_metals_(and_how_many_O_each_has)": "Zn at 1.97 Å (4 O), Ga at 2.08 Å (4 O)", "Bader_charge_e": -0.8}]}, "end_over_the_start_eV": {"r²SCAN": 0.43, "HSE06": 0.39, "DD-PBE0": 0.34, "HISS": 0.28, "HSE06, relaxed": 0.39}, "barrier_eV": {"r²SCAN": 1.31, "HSE06": 1.31, "DD-PBE0": 1.33, "HISS": 1.37, "HSE06, relaxed": 1.31}, "barrier's_range_across_methods": {"eV": 0.06, "percent_of_their_mean": 5}, "zero-point_change_eV": -0.01, "rates": {"100 °C": {"prefactor_THz": 15.0, "log10_of_the_rate_per_second": {"r²SCAN": -4.5, "HSE06": -4.5, "DD-PBE0": -4.7, "HISS": -5.4, "HSE06, relaxed": -4.5}, "range_in_decades": 0.9}, "250 °C": {"prefactor_THz": 15.0, "log10_of_the_rate_per_second": {"r²SCAN": 0.6, "HSE06": 0.6, "DD-PBE0": 0.4, "HISS": 0.0, "HSE06, relaxed": 0.5}, "range_in_decades": 0.6}, "400 °C": {"prefactor_THz": 16.0, "log10_of_the_rate_per_second": {"r²SCAN": 3.4, "HSE06": 3.4, "DD-PBE0": 3.3, "HISS": 2.9, "HSE06, relaxed": 3.4}, "range_in_decades": 0.5}}}], "barriers_of_the_other_hops_that_were_found,_in_r²SCAN_at_the_lower_cutoff_eV": [1.95, 2.2, 2.2, 2.29]}], "note_on_the_runs": "A run of rough relaxations has up to four, with the time of all and the steps of the longest.", "run_times": ["rough r²SCAN relaxations of a search, in our DFT code, 6 runs (175 atoms): 139 to 555 s each on 4 vCPUs (AMD EPYC).", "rough r²SCAN bands, with their saddles and descents, in our DFT code, 23 runs (175 atoms): 515 to 3,686 s each on 4 vCPUs (AMD EPYC, AMD EPYC 9755, Intel Xeon).", "r²SCAN saddle search and single point, in our DFT code, 2 runs (175 atoms): 253 to 296 s each on 8 vCPUs (AMD EPYC 9755, Intel Xeon 6975P-C).", "single points in HSE06, DD-PBE0, HISS, with the search for lower states, in our DFT code, 4 runs (175 atoms): 38 to 48 s each on one H100.", "HSE06 saddle search and single point, in our DFT code, 2 runs (175 atoms): 25 to 32 s each on one H100.", "r²SCAN relaxation and single point, in our DFT code, 2 runs (175 atoms): 229 to 329 s each on 8 vCPUs (AMD EPYC 9755).", "HSE06 relaxation and single point, in our DFT code, 2 runs (175 atoms): 21 to 22 s each on one H100.", "the whole cell's rough r²SCAN force constants, by finite differences, in our DFT code, 3 runs (175 atoms): 208 to 229 s each on one H100."]}